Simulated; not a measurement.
{"property": "segregation of a dopant, solute or vacancy to a planar fault", "host": "Al3Sc", "host_structure": "L1₂", "fault": "coherent twin boundary on (1 1 1)", "guest": "Mg on a site of Al", "series": ["Guests on sites of Al at the coherent twin boundary on (1 1 1) in L1₂ Al3Sc"], "definition": "A segregation energy is that of the cell with the guest at a site, less that with it at the reference, 7.1 Å from the fault's middle. A negative one means that the fault binds the guest. The crystal is mirrored across the boundary.", "method": "r²SCAN in VASP 6.6.1, with plane waves and PAW, in a fixed periodic cell of 168 sites, in which the faults lie 16 Å apart and the guest 10.0 Å from its images. The learned potential PET-MAD, which knows no charge, relaxed 12 starts, with the guest or its neighbours pushed off each site. r²SCAN relaxed every atom, from each ideal site, with no shake to break a start's symmetry. It took the PAW files Sc_sv, Al and Mg, and our own optimiser moved the atoms. Any Bader charges are critic2's, on VASP's grid, and any moments are within the PAW spheres. The plane waves had a cutoff of 350 eV, with Gaussian smearing of 0.2 eV, and energies are taken to zero width. It was relaxed on 3×3×1 k-points, and its energy is on 7×7×2. Each final structure was run with and without spin, on the coarser mesh, and the lower state kept. PBEsol and RPBE repeated the main sites as single points on r²SCAN's structures, at 350 and 350 eV. The structures were scaled by 0.997 for PBEsol and 1.012 for RPBE, which brings the pure host to that functional's own volume. There is no spin–orbit coupling, and no vibration or temperature. Neighbours are listed out to 3.52 Å, or to 1.22 times the nearest one's distance if that is more. The clean fault's and the perfect crystal's values are from smaller cells, with their own meshes and cutoffs.", "known_errors": "These segregation energies haven't been checked against measurements. Wider or longer cells, or denser k-meshes, moved the energies of ten substitutional solutes in nonmagnetic elemental metals by 0.005 eV (5%) on average, and at most by 0.02. Larger cells weren't tried in compounds. A search with three times the starts and no symmetry changed one of 13 cases drawn at random, none of them an interstitial, by over 0.01 eV. That was Ni in TiN, by 0.06, which can leave its site in several directions. A metal's expansion is an estimate, corrected by the finer mesh's stress and a guessed stiffness, and can differ by 0.05 Å from its relaxed structure's. Any checks and tests that are quoted were made in another program, our DFT code, on like cells. On six nonmagnetic solutes in metals, the two programs' segregation energies differed on average by 0.005 eV (6%) in r²SCAN, and 0.006 (9%) in PBEsol and RPBE.", "doubts": ["Some of these results are doubtful; see the notes after them."], "segregation_energy_on_the_site_nearest_the_fault's_middle_eV": {"r2SCAN": 0.04, "PBEsol": 0.021, "RPBE": 0.039}, "agreement": "The methods agree on the sign. They span 0.019, or 57% of their mean size.", "lowest_site_near_the_fault": {"height_ang": -2.34, "segregation_energy_eV": {"r2SCAN": 0.014, "PBEsol": 0.01, "RPBE": 0.015}}, "sites": [{"height_ang": 0.0, "segregation_energy_eV": {"r2SCAN": 0.04, "PBEsol": 0.021, "RPBE": 0.039}, "r2SCAN": {"without_the_guest": {"neighbours_ang": "2 Al at 2.743, 4 Al at 2.854, 2 Sc at 2.891, 2 Sc at 2.913, 2 Al at 3.035"}, "neighbours_ang": "2 Al at 2.816, 4 Al at 2.889, 2 Sc at 2.934, 2 Sc at 2.939, 2 Al at 2.977", "move_off_the_site_ang": 0.07, "bader_charge_e": 1.4, "segregation_on_the_coarser_mesh_eV": 0.05}}, {"height_ang": -2.34, "segregation_energy_eV": {"r2SCAN": 0.014, "PBEsol": 0.01, "RPBE": 0.015}, "r2SCAN": {"without_the_guest": {"neighbours_ang": "2 Al at 2.854, 2 Sc at 2.877, 2 Al at 2.884, 4 Al at 2.889, 2 Sc at 2.889"}, "neighbours_ang": "2 Al at 2.876, 6 Al at 2.901, 2 Sc at 2.925, 2 Sc at 2.932", "move_off_the_site_ang": 0.01, "bader_charge_e": 1.4, "segregation_on_the_coarser_mesh_eV": 0.03}}, {"height_ang": -4.7, "segregation_energy_eV": {"r2SCAN": 0.013}, "r2SCAN": {"without_the_guest": {"neighbours_ang": "2 Al at 2.884, 6 Al at 2.890, 3 Sc at 2.890, 1 Sc at 2.898"}, "neighbours_ang": "6 Al at 2.903, 2 Al at 2.909, 2 Sc at 2.933, 1 Sc at 2.943, 1 Sc at 2.955", "move_off_the_site_ang": 0.0, "bader_charge_e": 1.4, "segregation_on_the_coarser_mesh_eV": 0.013}}, {"height_ang": -7.06, "role": "the reference", "stands_at_eV": 0.0, "r2SCAN": {"without_the_guest": {"neighbours_ang": "3 Sc at 2.888, 8 Al at 2.889, 1 Sc at 2.896"}, "neighbours_ang": "4 Al at 2.903, 4 Al at 2.910, 2 Sc at 2.933, 1 Sc at 2.938, 1 Sc at 2.944", "move_off_the_site_ang": 0.0, "bader_charge_e": 1.4}}], "clean_fault_r2SCAN": {"energy_mJ_per_m2": 70.6, "expansion_along_the_normal_ang": -0.05, "volume_for_each_site_ang3": 17.01}, "perfect_crystal_r2SCAN": {"space_group": "Pm-3m (221)", "unstrained_cell_to_which_the_indices_refer": {"a_ang": 4.086, "b_ang": 4.086, "c_ang": 4.086, "alpha": 90.0, "beta": 90.0, "gamma": 90.0}, "bulk_modulus_at_fixed_shape_and_sites_GPa": 94}, "structures_r2SCAN": {"about": "The atoms are those nearest the guest, in Å from it, with z along the fault's normal.", "cell_ang": [[8.668, -5.004, 0.0], [0.0, 10.009, 0.0], [0.0, 0.0, 32.944]], "at_a_height_of_0.0_ang": ["Mg 0.000 0.000 0.000", "Al -1.420 2.431 0.000", "Al -2.816 0.014 0.000", "Al -1.434 -0.853 -2.359", "Al -1.434 -0.853 2.359", "Al 0.021 1.669 -2.359", "Al 0.021 1.669 2.359", "Sc 1.481 -0.855 -2.385", "Sc 1.481 -0.855 2.385", "Sc -1.464 -2.548 0.000", "Sc 1.475 2.542 0.000", "Al 1.464 -2.592 0.000", "Al 2.976 0.028 0.000", "Al -2.868 1.656 -2.352", "Al -2.868 1.656 2.352", "Al 0.010 -3.334 -2.347", "Al 0.010 -3.334 2.347", "Al 2.892 1.658 -2.347", "Al 2.892 1.658 2.347", "Al 0.087 -4.962 0.000", "Sc -4.299 2.482 0.000", "Sc -1.432 0.827 -4.703", "Sc -1.432 0.827 4.703", "Sc -1.432 4.170 -2.338", "Sc -1.432 4.170 2.338", "Sc -4.327 -0.845 -2.338", "Sc -4.327 -0.845 2.338", "Al 0.008 -1.677 -4.714", "Al 0.008 -1.677 4.714", "Al 1.457 0.832 -4.714"], "at_the_reference": ["Mg 0.000 0.000 0.000", "Al 2.902 -0.004 0.007", "Al 1.448 2.515 0.007", "Al -1.448 -2.517 -0.009", "Al -2.904 0.005 -0.009", "Al 0.011 -1.679 2.377", "Al -1.448 0.849 2.377", "Al 1.447 -0.846 -2.380", "Al -0.009 1.676 -2.380", "Sc 1.466 -2.541 -0.004", "Sc -1.467 2.540 -0.004", "Sc -1.466 -0.846 -2.402", "Sc 1.465 0.846 2.409", "Al 2.881 -1.667 2.362", "Al -0.003 3.329 2.362", "Al 0.000 -3.331 -2.364", "Al -2.885 1.665 -2.364", "Al 2.888 1.667 -2.369", "Al -2.892 -1.670 2.367", "Sc 4.334 2.502 -0.004", "Al 4.333 -2.504 -0.001", "Al -0.001 5.005 -0.001", "Al 1.444 -0.838 4.724", "Al -0.004 1.670 4.724", "Al 1.446 -4.172 2.368", "Al -2.891 3.338 2.368", "Al 2.892 -3.340 -2.371", "Al -1.447 4.175 -2.371", "Al 0.000 -1.669 -4.735", "Al -1.445 0.835 -4.735"]}, "notes_on_the_results": {"doubts": ["The two farthest sites differ by 0.013 eV, or 32% of the largest energy near the fault, so the reference is that uncertain."]}, "run_times": ["r²SCAN relaxation of the perfect crystal, in VASP (4 atoms): 449 s on 16 vCPUs (AMD EPYC).", "a search of a boundary's structures on the learned potential PET-MAD (56 atoms): 53 s on 16 vCPUs (AMD EPYC).", "r²SCAN relaxation of a fault, with single points of it and of the perfect crystal, in VASP (56 atoms): 11,438 s on 32 vCPUs (AMD EPYC).", "a search of a guest's sites and forms on the learned potential PET-MAD (168 atoms): 64 s on 16 vCPUs (AMD EPYC).", "r²SCAN runs of the wide cell without a guest, in VASP, 2 runs (168 atoms): 3,212 to 6,261 s each on 32 vCPUs (AMD EPYC).", "r²SCAN relaxation and single point of a guest at one site, in VASP, 4 runs (168 atoms): 7,845 to 16,198 s each on 32 vCPUs (AMD EPYC).", "PBEsol search for the perfect crystal's volume, in VASP (4 atoms): 79 s on 16 vCPUs (AMD EPYC).", "PBEsol single points on r²SCAN's structures, in VASP, 3 runs (168 atoms): 4,441 to 8,483 s each on 32 vCPUs (AMD EPYC).", "RPBE search for the perfect crystal's volume, in VASP (4 atoms): 104 s on 16 vCPUs (AMD EPYC).", "RPBE single points on r²SCAN's structures, in VASP, 3 runs (168 atoms): 4,495 to 7,393 s each on 32 vCPUs (AMD EPYC)."]}